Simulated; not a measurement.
{"formula": "Fr5Rb3F8", "space_group": "R-3m", "property": "Bader charges", "method": {"name": "r²SCAN, with Bader's analysis of the density", "program": "our DFT code", "known_error": "In our tests on over 100 crystals, our DFT code's and VASP's mean charges of an element differed by 0.01 e in the median, and by about 0.3 e at most, in perchlorates, where our DFT code's match a calculation with all the electrons."}, "notes": ["A Bader charge is not an oxidation state: in a salt it's usually smaller, and in an alloy it also counts how the atoms share the space.", "Our own script averages the atoms' charges, and gives any maximum of the density on a bond between two like atoms of a non-metal or metalloid to those atoms.", "The values leave out spin–orbit coupling.", "The remaining notes are on the crystal's structure and ground state.", "Nearly all the compounds of Fr from which the hull is built are copies of like elements' compounds, so a missing competing phase is likelier than usual.", "The gap of a halide in r²SCAN is typically 25 to 35% too narrow, by our tests.", "With spin–orbit coupling a gap in r²SCAN is usually too narrow, so it needn't be nearer the real one than the gap without."], "structure": {"cell": {"a": 8.45, "c": 20.709}, "sites": [["Fr", "3a", 0, 0, 0], ["Fr", "3b", 0, 0, 0.5], ["Fr", "9d", 0.5, 0, 0.5], ["Rb", "9e", 0.5, 0, 0], ["F", "6c", 0, 0, 0.2569], ["F", "18h", 0.1613, 0.8387, 0.5887]], "relaxed_in": "r²SCAN", "starting_structure": "a guess, made by putting other elements into another crystal's structure, with its cell estimated from like compounds, by learned potentials and a fit to DFT's volumes"}, "values": {"mean_charges_e": {"Fr": 0.9, "Rb": 0.89, "F": -0.9}, "mean_basin_volumes_Å3": {"Fr": 39.2, "Rb": 27.6, "F": 18.4}}, "ground_state": {"method": "r²SCAN", "program": "our DFT code", "energy_above_hull_meV_per_atom": 15, "magnetic_order": "none"}, "run_times": {"this_property": ["Our DFT code, r²SCAN single point with Bader charges (16 atoms, 98 k-points): 40 s on 4 vCPUs (Intel Xeon)."]}}